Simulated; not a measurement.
{"material": "P4/mmm TaRu(110) on Cm AlGa₃N₄(010) [wurtzite (11-20)]", "family": "metals on semiconductors and insulators", "design": {"substrate": "AlGa3N4", "film": "TaRu", "fit": 1}, "method": "One abrupt interface between two stoichiometric slabs in vacuum, at 0 K, with the film strained to the substrate. Indices are on the axes of each space group's standard setting. Each crystal was relaxed beforehand in r²SCAN+rVV10 in VASP. The learned potential PET-MAD ranked its faces and endings, and with D3 chose the arrangement, and but for magnetic metals and some other magnets set the film's thinning and inner displacements and each slab's far face, which DFT holds as they are. r²SCAN+rVV10 in our DFT code (PAW, 480 eV, dipole correction) relaxed up to 6 Å on each side of the interface, and the same atoms of each slab alone, for up to three pairs of endings. The values are those of the pair with the highest work of separation less the cost of its two cuts, which is the potential's less what the bare slabs gain in DFT. Band edges are those of the unstrained bulk crystals in HSE06, plus any spin–orbit shift from r²SCAN in VASP, lined up by the atoms' potentials in each slab's middle, and followed to the interface along any field there.", "check_against_measurements": {"summary": "The barriers were compared with published measurements on 249 pairs, whatever face was measured and with a pair's two barriers related by its measured gap, and were 0.45 eV off for electrons and 0.53 for holes (root mean square), with the largest misses on wide gaps. Their differences between two substrates under one metal beat predicting none, though for electrons only narrowly without the gaps of over 5 eV, but those between two metals on one substrate didn't: they were 0.44 eV off against 0.38, though 70% of those measured at 0.2 eV or more had the right sign. The works were compared with those of 62 pairs, mostly from liquid drops on ceramics or glass and then raised by 28% (the median by which the solid metals' calculated surface energies exceed their liquids' measured surface tensions), and were 0.76 J/m² too high on average, most of all on nitrides, SiC and diamond, and their differences were worse than predicting none (1.04 against 0.54 J/m²). The dipole is unchecked. Where two metals' barriers were calculated to differ by 0.65 eV or more, the measured difference was typically a third of that, so a ranking of metals is the calculation's, and may not hold in real contacts. The 25 electron barriers that were calculated at 0.6 eV or less, with 1.5 eV or more for holes, were 0.5 eV too low on average. About a fifth of the library was added after this comparison: most of its magnets, ordered alloys and semimetals, every crystal of over 24 atoms, and those with Pr, Nd or a noble gas. Eleven electron barriers with those metals, seven of them Cr's, were then 0.77 eV off, or 0.43 without Cr on BN, which was 2.2 eV too low. Three more were stopped unfinished.", "properties": {"electron barrier": {"bar": "missed, with an error in a change of substrate of 0.63 eV, against a bar of 0.40 and 1.31 for predicting no change", "least_change_taken_as_resolved": "0.65 eV"}, "hole barrier": {"bar": "missed, with an error in a change of substrate of 0.80 eV, against a bar of 0.40 and 1.71 for predicting no change", "least_change_taken_as_resolved": "0.8 eV"}}, "failed": {"a barrier's change between two metals on one substrate": "an error of 0.44 eV, against a bar of 0.40 and 0.38 for predicting no change", "work of separation": "an error in a change of 1.04 J/m², against a bar of 0.45 and 0.54 for predicting no change"}}, "known_limit": "Against measurements of liquid metals on crystals with a gap, this method's works of separation did worse than predicting no change. They are those of ideal, clean faces, and can be many times the measured ones, above all on diamond, SiC and nitrides. Our DFT code often warns that a k-mesh, which is shifted off Γ, lacks the crystal's symmetry. For 107 bulk crystals with that warning, the HSE06 gaps were within 0.1 eV of VASP's. Its effect on the slabs is untested.", "warnings": ["AlGa₃N₄ is a small ordered cell, which stands for a crystal whose mixed atoms are usually disordered. Its gap and band edges may differ from a random one's by a few tenths of an eV.", "Nothing tests how far the two crystals would react in time, or whether this interface could be grown. Other faces, endings or oxygen contents can give very different values."], "caution": "Some of these results are doubtful; see the notes after them.", "substrate": {"formula": "AlGa3N4", "space_group": "Cm", "lattice_lengths_A": [11.642, 3.161, 5.475], "face": "(010)", "cells_in_the_ending": 1, "outer_planes_before_relaxing": "AlGa₃N₄, AlGa₃N₄ at 1.6 Å", "on_the_relaxed_bare_face": "each element's outermost atom lies at a depth of 0.0 Å for N, 0.2 Å for Ga and 0.3 Å for Al", "hse06_gap_eV": 3.73, "r2scan_rvv10_gap_without_spin_orbit_coupling_eV": 2.87, "spin_orbit_coupling_included": true, "bare_ionisation_energy_eV": 6.68, "bare_electron_affinity_eV": 2.95}, "film": {"formula": "TaRu", "space_group": "P4/mmm", "lattice_lengths_A": [3.042, 3.042, 3.378], "face": "(110)", "cells_in_the_ending": 1, "outer_planes_before_relaxing": "TaRu, TaRu at 2.2 Å", "on_the_relaxed_bare_face": "each element's outermost atom lies at a depth of 0.0 Å for Ta and 0.3 Å for Ru", "note": "The lattice lengths are the unstrained crystal's, and the bare levels the strained film's.", "bare_work_function_eV": 4.7}, "fit": "8 cells of TaRu(110) on 2 of AlGa₃N₄(010), with [1-11] along [001], in 112.5 Å² and 288 atoms; the film is strained by +0.2% and −3.4% in the plane and +2.6% along its normal", "values": {"electron_barrier_eV": 1.34, "hole_barrier_eV": 2.39, "work_of_separation_J_per_m2": 3.58, "shortest_distance_across_A": 1.93, "interface_dipole_eV": 0.41}, "standard_errors": {}, "definitions": {"electron_barrier_eV": "The substrate's conduction edge less the Fermi level.", "hole_barrier_eV": "The Fermi level less the substrate's valence edge.", "work_of_separation_J_per_m2": "The energy to part the interface into two relaxed slabs, with the film still strained.", "shortest_distance_across_A": "The shortest distance between an atom of the substrate and one of the film.", "interface_dipole_eV": "How far joining raises the film's levels against the substrate's, from where a common vacuum level puts them."}, "search": ["the learned potential PET-MAD, with D3's dispersion, relaxed 32 placings, and has a work of separation of 3.76 J/m² for this one", "AlGa₃N₄ ends, before relaxing and in one cell of its face, in AlGa₃N₄, AlGa₃N₄ at 1.6 Å", "TaRu ends, before relaxing and in one cell of its face, in TaRu, TaRu at 2.2 Å", "AlGa₃N₄'s indices are on its ordered cell's axes, and its (010) is the (11-20) face of its parent wurtzite"], "other_endings": [], "bonding": "shortest distance across 1.93 Å (Ta–N, the film's atom first); contacts within 1.17 times their covalent radii and 0.7 Å of both atoms' shortest: Ta–N 7.1 per nm² at 1.93–2.02 Å, Ru–N 1.8 per nm² at 2.22–2.33 Å, Ru–Ga 6.2 per nm² at 2.47–2.79 Å, Ru–Al 1.8 per nm² at 2.65–2.71 Å", "structure": {"cell_A": [[5.475, 0.0, 0.0], [0.002, 20.548, 0.0], [0.0, 0.0, 44.8]], "symbols": "Ga Ga Ga Al N N N N Ga Ga Ga Al N N N N Ga Ga Ga Al N N N N Ga Ga Ga Al N N N N Ga Ga Ga Al N N N N Ga Ga Ga Al N N N N Ga Ga Ga Al N N N N Ga Ga Ga Al N N N N Ga Ga Ga Al N N N N Ga Ga Ga Al N N N N Ga Ga Ga Al N N N N Ga Ga Ga Al N N N N Ga Ga Ga Al N N N N Ga Ga Ga Al N N N N Ga Ga Ga Al N N N N Ga Ga Ga Al N N N N Ga Ga Ga Al N N N N Ga Ga Ga Al N N N N Ga Ga Ga Al N N N N Ga Ga Ga Al N N N N Ga Ga Ga Al N N N N Ga Ga Ga Al N N N N Ga Ga Ga Al N N N N Ga Ga Ga Al N N N N Ta Ru Ta Ru Ta Ru Ta Ru Ta Ru Ta Ru Ta Ru Ta Ru Ta Ru Ta Ru Ta Ru Ta Ru Ta Ru Ta Ru Ta Ru Ta Ru Ta Ru Ta Ru Ta Ru Ta Ru Ta Ru Ta Ru Ta Ru Ta Ru Ta Ru Ta Ru Ta Ru Ta Ru Ta Ru Ta Ru Ta Ru Ta Ru Ta Ru Ta Ru Ta Ru Ta Ru Ta Ru Ta Ru Ta Ru Ta Ru Ta Ru Ta Ru Ta Ru Ta Ru Ta Ru Ta Ru Ta Ru Ta Ru", "substrate_atoms": 192, "positions_from_the_learned_potential_A": [[2.54, 5.03, 7.24], [1.08, 2.45, 7.26], [2.56, 20.45, 7.25], [1.09, 7.61, 7.28], [2.76, 3.22, 7.1], [0.88, 0.65, 6.99], [2.71, 8.36, 7.05], [0.9, 5.85, 7.04], [5.45, 10.28, 8.56], [3.67, 7.72, 8.57], [5.46, 5.15, 8.56], [3.66, 2.59, 8.59], [0.04, 8.32, 8.63], [3.65, 5.78, 8.6], [5.44, 3.2, 8.61], [3.65, 0.69, 8.6], [2.73, 5.14, 10.21], [0.92, 2.58, 10.22], [2.74, 0.01, 10.22], [0.92, 7.72, 10.22], [2.78, 3.17, 10.2], [0.9, 0.63, 10.18], [2.71, 8.34, 10.2], [0.91, 5.81, 10.19], [5.48, 10.27, 11.78], [3.65, 7.72, 11.78], [0.01, 5.16, 11.78], [3.65, 2.59, 11.78], [0.04, 8.31, 11.78], [3.65, 5.77, 11.78], [5.44, 3.21, 11.78], [3.66, 0.69, 11.78], [2.74, 5.14, 13.36], [0.91, 2.58, 13.36], [2.75, 0.02, 13.36], [0.92, 7.72, 13.36], [2.78, 3.17, 13.36], [0.91, 0.64, 13.36], [2.7, 8.34, 13.36], [0.92, 5.83, 13.36], [5.48, 10.27, 14.94], [3.65, 7.72, 14.94], [0.01, 5.16, 14.94], [3.65, 2.59, 14.94], [0.04, 8.31, 14.94], [3.65, 5.77, 14.94], [5.44, 3.21, 14.94], [3.66, 0.69, 14.94], [2.74, 5.14, 16.52], [0.91, 2.58, 16.52], [2.75, 0.02, 16.52], [0.92, 7.72, 16.52], [2.78, 3.17, 16.52], [0.91, 0.64, 16.52], [2.7, 8.34, 16.52], [0.92, 5.83, 16.52], [5.48, 10.27, 18.1], [3.65, 7.72, 18.1], [0.01, 5.16, 18.1], [3.65, 2.59, 18.1], [0.04, 8.31, 18.1], [3.65, 5.77, 18.1], [5.44, 3.21, 18.1], [3.66, 0.69, 18.1], [2.73, 5.14, 19.66], [0.89, 2.58, 19.67], [2.71, 0.01, 19.64], [0.95, 7.72, 19.65], [2.74, 3.18, 19.66], [0.88, 0.64, 19.69], [2.73, 8.34, 19.69], [0.92, 5.83, 19.68], [0.11, 10.27, 21.24], [3.73, 7.72, 21.23], [5.46, 5.16, 21.23], [3.59, 2.6, 21.22], [0.11, 8.32, 21.25], [3.64, 5.78, 21.24], [5.37, 3.22, 21.23], [3.58, 0.7, 21.23], [2.7, 5.17, 22.8], [0.8, 2.63, 22.81], [2.62, 0.04, 22.75], [1.02, 7.7, 22.78], [2.65, 3.23, 22.77], [0.81, 0.7, 22.79], [2.81, 8.34, 22.83], [0.89, 5.82, 22.82], [0.48, 10.31, 24.46], [3.7, 7.87, 24.48], [0.06, 5.26, 24.48], [3.44, 2.69, 24.35], [0.23, 8.28, 24.35], [3.6, 5.83, 24.36], [5.26, 3.23, 24.35], [3.51, 0.78, 24.27], [2.54, 15.3, 7.24], [1.08, 12.72, 7.26], [2.56, 10.17, 7.25], [1.09, 17.89, 7.28], [2.76, 13.49, 7.1], [0.88, 10.92, 6.99], [2.71, 18.64, 7.05], [0.9, 16.13, 7.04], [5.45, 0.0, 8.56], [3.67, 17.99, 8.57], [5.46, 15.43, 8.56], [3.67, 12.86, 8.59], [0.04, 18.6, 8.63], [3.65, 16.06, 8.6], [5.44, 13.48, 8.61], [3.65, 10.96, 8.6], [2.73, 15.41, 10.21], [0.92, 12.86, 10.22], [2.74, 10.29, 10.22], [0.92, 17.99, 10.22], [2.78, 13.45, 10.2], [0.9, 10.91, 10.18], [2.71, 18.61, 10.2], [0.91, 16.09, 10.19], [5.48, 20.55, 11.78], [3.65, 17.99, 11.78], [0.01, 15.43, 11.78], [3.65, 12.86, 11.78], [0.04, 18.59, 11.78], [3.65, 16.05, 11.78], [5.44, 13.48, 11.78], [3.66, 10.96, 11.78], [2.74, 15.41, 13.36], [0.92, 12.86, 13.36], [2.75, 10.29, 13.36], [0.92, 18.0, 13.36], [2.78, 13.45, 13.36], [0.91, 10.91, 13.36], [2.7, 18.62, 13.36], [0.92, 16.1, 13.36], [5.48, 20.55, 14.94], [3.65, 17.99, 14.94], [0.01, 15.43, 14.94], [3.65, 12.86, 14.94], [0.04, 18.59, 14.94], [3.65, 16.05, 14.94], [5.44, 13.48, 14.94], [3.66, 10.96, 14.94], [2.74, 15.41, 16.52], [0.92, 12.86, 16.52], [2.75, 10.29, 16.52], [0.92, 18.0, 16.52], [2.78, 13.45, 16.52], [0.91, 10.91, 16.52], [2.7, 18.62, 16.52], [0.92, 16.1, 16.52], [5.48, 20.55, 18.1], [3.65, 17.99, 18.1], [0.01, 15.43, 18.1], [3.65, 12.86, 18.1], [0.04, 18.59, 18.1], [3.65, 16.05, 18.1], [5.44, 13.48, 18.1], [3.66, 10.96, 18.1], [2.73, 15.42, 19.7], [0.96, 12.86, 19.66], [2.79, 10.29, 19.66], [0.88, 17.99, 19.67], [2.82, 13.47, 19.69], [0.97, 10.92, 19.66], [2.67, 18.6, 19.68], [0.9, 16.09, 19.71], [5.39, 0.0, 21.22], [3.58, 17.98, 21.27], [5.47, 15.42, 21.27], [3.75, 12.86, 21.21], [5.42, 18.59, 21.22], [3.61, 16.03, 21.4], [0.06, 13.47, 21.28], [3.78, 10.97, 21.22], [2.65, 15.35, 22.98], [1.07, 12.82, 22.83], [2.94, 10.26, 22.79], [0.75, 18.03, 22.82], [2.91, 13.44, 22.82], [1.13, 10.89, 22.79], [2.53, 18.63, 22.8], [0.88, 16.13, 22.86], [5.44, 0.2, 24.41], [3.27, 18.17, 24.48], [0.03, 15.4, 24.42], [3.96, 12.79, 24.23], [5.2, 18.75, 24.22], [2.4, 15.13, 25.26], [0.16, 13.5, 24.39], [4.01, 10.9, 24.28], [2.1, 17.3, 37.81], [4.83, 17.31, 37.58], [0.38, 16.02, 35.57], [3.12, 16.03, 35.48], [2.1, 17.31, 33.29], [1.41, 14.74, 33.32], [0.32, 16.1, 30.93], [3.06, 15.97, 31.21], [2.81, 17.28, 28.88], [1.47, 14.63, 28.9], [1.33, 16.11, 26.7], [4.07, 16.19, 26.29], [4.15, 14.73, 37.81], [1.4, 14.74, 37.58], [2.43, 13.46, 35.57], [5.17, 13.46, 35.48], [4.15, 14.74, 33.29], [3.46, 12.18, 33.32], [2.39, 13.47, 31.05], [5.1, 13.51, 31.05], [4.19, 14.87, 28.57], [3.28, 12.22, 28.85], [2.28, 13.46, 26.45], [5.02, 13.33, 26.65], [2.78, 9.6, 37.81], [0.04, 9.61, 37.58], [1.06, 8.32, 35.57], [3.8, 8.32, 35.48], [2.78, 9.6, 33.29], [2.09, 7.04, 33.32], [0.74, 8.26, 31.07], [3.49, 8.51, 31.09], [2.46, 9.64, 28.84], [1.8, 7.19, 29.03], [0.66, 8.16, 26.29], [3.36, 8.37, 26.9], [0.73, 12.16, 37.81], [3.46, 12.18, 37.58], [4.49, 10.89, 35.57], [1.75, 10.89, 35.48], [0.73, 12.17, 33.29], [0.04, 9.61, 33.32], [4.37, 10.94, 31.07], [1.6, 10.94, 31.07], [0.48, 12.17, 28.74], [5.2, 9.6, 28.92], [3.95, 10.83, 26.27], [1.41, 10.88, 26.79], [4.83, 7.03, 37.81], [2.09, 7.04, 37.58], [3.12, 5.75, 35.57], [0.38, 5.75, 35.48], [4.83, 7.04, 33.29], [4.14, 4.47, 33.32], [3.25, 5.9, 31.04], [0.47, 5.62, 31.15], [4.61, 6.93, 28.72], [4.36, 4.35, 28.9], [3.14, 5.73, 26.28], [0.63, 5.63, 26.87], [3.47, 1.89, 37.81], [0.72, 1.9, 37.58], [1.75, 0.61, 35.57], [4.49, 0.62, 35.48], [3.46, 1.9, 33.29], [2.78, 19.88, 33.32], [2.3, 0.69, 31.05], [5.01, 0.44, 31.03], [3.77, 1.76, 28.77], [4.02, 19.8, 28.54], [3.08, 0.5, 26.18], [0.53, 0.67, 26.81], [1.41, 4.46, 37.81], [4.14, 4.47, 37.58], [5.17, 3.18, 35.57], [2.43, 3.19, 35.48], [1.41, 4.47, 33.29], [0.72, 1.9, 33.32], [5.16, 3.06, 31.08], [2.45, 3.37, 31.18], [1.67, 4.51, 28.88], [0.95, 2.08, 29.09], [5.36, 3.13, 26.35], [2.58, 3.02, 26.86], [0.04, 19.87, 37.81], [2.77, 19.88, 37.58], [3.8, 18.59, 35.57], [1.07, 18.6, 35.48], [0.04, 19.88, 33.29], [4.83, 17.31, 33.32], [3.99, 18.65, 30.9], [1.26, 18.52, 31.21], [1.25, 19.9, 28.86], [0.08, 17.34, 28.7], [5.24, 18.65, 26.2], [2.22, 18.55, 26.71]], "relaxed_positions_A": [[2.54, 5.03, 7.24], [1.08, 2.45, 7.26], [2.56, 20.45, 7.25], [1.09, 7.61, 7.28], [2.76, 3.22, 7.1], [0.88, 0.65, 6.99], [2.71, 8.36, 7.05], [0.9, 5.85, 7.04], [5.45, 10.28, 8.56], [3.67, 7.72, 8.57], [5.46, 5.15, 8.56], [3.66, 2.59, 8.59], [0.04, 8.32, 8.63], [3.65, 5.78, 8.6], [5.44, 3.2, 8.61], [3.65, 0.69, 8.6], [2.73, 5.14, 10.21], [0.92, 2.58, 10.22], [2.74, 0.01, 10.22], [0.92, 7.72, 10.22], [2.78, 3.17, 10.2], [0.9, 0.63, 10.18], [2.71, 8.34, 10.2], [0.91, 5.81, 10.19], [5.48, 10.27, 11.78], [3.65, 7.72, 11.78], [0.01, 5.16, 11.78], [3.65, 2.59, 11.78], [0.04, 8.31, 11.78], [3.65, 5.77, 11.78], [5.44, 3.21, 11.78], [3.66, 0.69, 11.78], [2.74, 5.14, 13.36], [0.91, 2.58, 13.36], [2.75, 0.02, 13.36], [0.92, 7.72, 13.36], [2.78, 3.17, 13.36], [0.91, 0.64, 13.36], [2.7, 8.34, 13.36], [0.92, 5.83, 13.36], [5.48, 10.27, 14.94], [3.65, 7.72, 14.94], [0.01, 5.16, 14.94], [3.65, 2.59, 14.94], [0.04, 8.31, 14.94], [3.65, 5.77, 14.94], [5.44, 3.21, 14.94], [3.66, 0.69, 14.94], [2.74, 5.14, 16.52], [0.91, 2.58, 16.52], [2.75, 0.02, 16.52], [0.92, 7.72, 16.52], [2.78, 3.17, 16.52], [0.91, 0.64, 16.52], [2.7, 8.34, 16.52], [0.92, 5.83, 16.52], [5.48, 10.27, 18.1], [3.65, 7.72, 18.1], [0.01, 5.16, 18.1], [3.65, 2.59, 18.1], [0.04, 8.31, 18.1], [3.65, 5.77, 18.1], [5.44, 3.21, 18.1], [3.66, 0.69, 18.1], [2.73, 5.14, 19.67], [0.88, 2.58, 19.68], [2.71, 0.02, 19.65], [0.95, 7.73, 19.67], [2.74, 3.18, 19.66], [0.88, 0.64, 19.68], [2.74, 8.34, 19.69], [0.92, 5.83, 19.68], [0.11, 10.28, 21.27], [3.74, 7.71, 21.25], [5.47, 5.15, 21.26], [3.59, 2.59, 21.25], [0.12, 8.32, 21.26], [3.64, 5.78, 21.25], [5.37, 3.21, 21.24], [3.58, 0.69, 21.24], [2.71, 5.16, 22.83], [0.8, 2.61, 22.84], [2.62, 0.01, 22.78], [1.03, 7.7, 22.81], [2.65, 3.22, 22.79], [0.81, 0.67, 22.8], [2.83, 8.34, 22.84], [0.9, 5.82, 22.84], [0.49, 10.32, 24.48], [3.73, 7.87, 24.5], [0.06, 5.23, 24.5], [3.43, 2.67, 24.39], [0.26, 8.29, 24.39], [3.6, 5.81, 24.4], [5.26, 3.22, 24.37], [3.49, 0.75, 24.29], [2.54, 15.3, 7.24], [1.08, 12.72, 7.26], [2.56, 10.17, 7.25], [1.09, 17.89, 7.28], [2.76, 13.49, 7.1], [0.88, 10.92, 6.99], [2.71, 18.64, 7.05], [0.9, 16.13, 7.04], [5.45, 0.0, 8.56], [3.67, 17.99, 8.57], [5.46, 15.43, 8.56], [3.67, 12.86, 8.59], [0.04, 18.6, 8.63], [3.65, 16.06, 8.6], [5.44, 13.48, 8.61], [3.65, 10.96, 8.6], [2.73, 15.41, 10.21], [0.92, 12.86, 10.22], [2.74, 10.29, 10.22], [0.92, 17.99, 10.22], [2.78, 13.45, 10.2], [0.9, 10.91, 10.18], [2.71, 18.61, 10.2], [0.91, 16.09, 10.19], [5.48, 20.55, 11.78], [3.65, 17.99, 11.78], [0.01, 15.43, 11.78], [3.65, 12.86, 11.78], [0.04, 18.59, 11.78], [3.65, 16.05, 11.78], [5.44, 13.48, 11.78], [3.66, 10.96, 11.78], [2.74, 15.41, 13.36], [0.92, 12.86, 13.36], [2.75, 10.29, 13.36], [0.92, 18.0, 13.36], [2.78, 13.45, 13.36], [0.91, 10.91, 13.36], [2.7, 18.62, 13.36], [0.92, 16.1, 13.36], [5.48, 20.55, 14.94], [3.65, 17.99, 14.94], [0.01, 15.43, 14.94], [3.65, 12.86, 14.94], [0.04, 18.59, 14.94], [3.65, 16.05, 14.94], [5.44, 13.48, 14.94], [3.66, 10.96, 14.94], [2.74, 15.41, 16.52], [0.92, 12.86, 16.52], [2.75, 10.29, 16.52], [0.92, 18.0, 16.52], [2.78, 13.45, 16.52], [0.91, 10.91, 16.52], [2.7, 18.62, 16.52], [0.92, 16.1, 16.52], [5.48, 20.55, 18.1], [3.65, 17.99, 18.1], [0.01, 15.43, 18.1], [3.65, 12.86, 18.1], [0.04, 18.59, 18.1], [3.65, 16.05, 18.1], [5.44, 13.48, 18.1], [3.66, 10.96, 18.1], [2.74, 15.41, 19.69], [0.94, 12.86, 19.68], [2.79, 10.3, 19.68], [0.89, 17.99, 19.68], [2.8, 13.45, 19.68], [0.96, 10.91, 19.66], [2.67, 18.61, 19.66], [0.92, 16.09, 19.69], [5.38, -0.0, 21.24], [3.58, 17.98, 21.25], [5.49, 15.43, 21.28], [3.71, 12.88, 21.24], [5.42, 18.59, 21.21], [3.64, 16.04, 21.29], [0.02, 13.48, 21.28], [3.77, 10.97, 21.23], [2.76, 15.44, 22.98], [1.0, 12.87, 22.88], [2.93, 10.26, 22.8], [0.75, 18.01, 22.82], [2.84, 13.46, 22.83], [1.13, 10.92, 22.8], [2.53, 18.62, 22.77], [0.91, 16.12, 22.88], [5.41, 0.15, 24.42], [3.26, 17.97, 24.42], [-0.21, 15.42, 24.33], [3.82, 12.77, 24.27], [5.18, 18.68, 24.23], [2.28, 14.98, 25.55], [-0.01, 13.52, 24.37], [4.0, 10.88, 24.31], [2.11, 17.22, 37.81], [4.84, 17.24, 37.58], [0.4, 15.95, 35.57], [3.13, 15.95, 35.48], [2.11, 17.23, 33.29], [1.42, 14.67, 33.32], [0.36, 16.04, 30.95], [3.1, 15.88, 31.21], [2.8, 17.21, 28.82], [1.5, 14.59, 28.94], [1.11, 16.04, 26.72], [3.96, 16.15, 26.41], [4.17, 14.66, 37.81], [1.42, 14.67, 37.58], [2.45, 13.38, 35.57], [5.19, 13.38, 35.48], [4.16, 14.66, 33.29], [3.47, 12.1, 33.32], [2.42, 13.39, 31.08], [5.14, 13.4, 31.09], [4.27, 14.8, 28.7], [3.33, 12.12, 28.9], [2.44, 13.42, 26.69], [5.03, 13.28, 26.64], [2.8, 9.52, 37.81], [0.05, 9.53, 37.58], [1.08, 8.24, 35.57], [3.82, 8.24, 35.48], [2.79, 9.53, 33.29], [2.11, 6.96, 33.32], [0.81, 8.2, 31.09], [3.52, 8.44, 31.08], [2.46, 9.58, 28.85], [1.89, 7.08, 29.02], [0.76, 8.16, 26.32], [3.4, 8.28, 26.92], [0.74, 12.09, 37.81], [3.47, 12.1, 37.58], [4.5, 10.81, 35.57], [1.77, 10.81, 35.48], [0.74, 12.1, 33.29], [0.05, 9.53, 33.32], [4.39, 10.85, 31.07], [1.61, 10.87, 31.08], [0.51, 12.13, 28.78], [5.22, 9.58, 28.88], [4.01, 10.77, 26.29], [1.47, 10.88, 26.78], [4.85, 6.95, 37.81], [2.1, 6.96, 37.58], [3.13, 5.67, 35.57], [0.4, 5.68, 35.48], [4.85, 6.96, 33.29], [4.16, 4.39, 33.32], [3.23, 5.78, 31.09], [0.47, 5.57, 31.14], [4.66, 6.91, 28.82], [4.34, 4.31, 28.86], [3.11, 5.68, 26.32], [0.57, 5.66, 26.9], [3.48, 1.81, 37.81], [0.73, 1.82, 37.58], [1.76, 0.54, 35.57], [4.5, 0.54, 35.48], [3.48, 1.82, 33.29], [2.79, 19.8, 33.32], [2.26, 0.58, 31.06], [4.98, 0.37, 31.02], [3.78, 1.68, 28.77], [3.91, 19.73, 28.56], [2.95, 0.44, 26.18], [0.39, 0.61, 26.82], [1.43, 4.38, 37.81], [4.16, 4.39, 37.58], [5.19, 3.1, 35.57], [2.45, 3.11, 35.48], [1.42, 4.39, 33.29], [0.74, 1.82, 33.32], [5.15, 3.01, 31.07], [2.45, 3.26, 31.18], [1.62, 4.44, 28.9], [0.96, 2.0, 29.09], [5.37, 3.1, 26.39], [2.55, 2.97, 26.87], [0.06, 19.79, 37.81], [2.79, 19.8, 37.58], [3.82, 18.52, 35.57], [1.08, 18.52, 35.48], [0.06, 19.8, 33.29], [4.84, 17.24, 33.32], [3.99, 18.53, 30.91], [1.28, 18.46, 31.22], [1.19, 19.83, 28.85], [0.07, 17.34, 28.73], [5.15, 18.63, 26.21], [2.18, 18.49, 26.65]], "largest_force_eV_per_A": 0.079}, "notes_on_the_results": {"warnings": ["The joined cell has rearranged, moving an atom of N in AlGa₃N₄ by 2.1 Å and an atom of Ta in TaRu by 1.4 Å, and another search could end elsewhere.", "The crystals have begun to react or mix, and the values include that. These atoms have lost at least half of their shortest bonds to their own crystal, and are bonded to the other: 1 N of AlGa₃N₄ (from Ga to Ta)."]}, "run_times": ["structure search with the learned potential PET-MAD and D3 (288 atoms): 1,123 s on 16 vCPUs (AMD EPYC).", "r²SCAN+rVV10 potentials and edges of a bulk crystal in our DFT code (8 atoms): 8 s on 16 vCPUs (Intel Xeon).", "HSE06 band edges of a bulk crystal in our DFT code (8 atoms): 14 s on 16 vCPUs (Intel Xeon).", "r²SCAN+rVV10 relaxation of a slab in our DFT code, 2 runs (288 atoms): 1,564 to 3,921 s each on 60 vCPUs (Intel Xeon).", "r²SCAN+rVV10 single point of a slab in our DFT code (288 atoms): 425 s on 60 vCPUs (Intel Xeon).", "r²SCAN+rVV10 relaxation of a slab in our DFT code, 2 runs (96 to 192 atoms): 529 to 769 s each on 16 vCPUs (AMD EPYC, Intel Xeon).", "r²SCAN+rVV10 single point of a slab in our DFT code, 2 runs (96 to 192 atoms): 208 to 347 s each on 16 vCPUs (Intel Xeon)."]}